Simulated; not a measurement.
{"formula": "Sr2TiO(AsO4)2", "space_group": "Cc", "property": "effective masses", "method": {"name": "r²SCAN without spin–orbit coupling or phonons, as the bare bands' conductivity masses, averaged over each edge's carriers at 300 K", "program": "The DFT code and BoltzTraP2 26.3.1"}, "notes": ["A carrier's mass is the harmonic mean over directions.", "The distance to the next band is the least at one k-point, among the states within 0.1 eV of the edge.", "Values are capped at 50 mₑ. A heavier mass is only rough, and the interpolation's noise can make it far too light.", "Coordinates of k are in the reciprocal axes of the conventional cell.", "The remaining notes are on the crystal's structure and ground state.", "In a wide-gap oxide of Ti, V, Nb, Ta, Mo or W, the gap in r²SCAN is typically 0 to 15% below the measured edge of absorption, by our tests."], "caution": "Some of these results are doubtful; see the notes after them.", "values": {"electron_mass_mₑ": 4.5, "electron_masses_by_direction_mₑ": {"at 2° from [101]": 2.0, "at 7° from [10−1]": 7.0, "along b": "over 50"}, "electron_density_of_states_mass_mₑ": 4.5, "effective_density_of_conduction_states_at_300_K_per_cm3": 2.4e+20, "conduction_bottom_at": "Γ", "distance_to_the_next_conduction_band_eV": 0.06, "hole_mass_mₑ": 5.5, "hole_masses_by_direction_mₑ": {"along a": 2.9, "normal to the ab plane": 9.6, "along b": 9.8}, "hole_density_of_states_mass_mₑ": 8.1, "effective_density_of_valence_states_at_300_K_per_cm3": 5.8e+20, "valence_top_at": "zone-boundary point k = (0, 1, 0)", "distance_to_the_next_valence_band_eV": 0.0}, "structure": {"cell": {"a": 7.547, "b": 16.339, "c": 6.905, "beta": 120.26}, "sites": [["Sr", "4a", 0, 0.0478, 0], ["Sr", "4a", 0.0022, 0.3757, 0.5009], ["Ti", "4a", 0.2312, 0.2466, 0.232], ["As", "4a", 0.0016, 0.1611, 0.5021], ["As", "4a", 0.0012, 0.4241, 0.0013], ["O", "4a", 0.004, 0.211, 0.0076], ["O", "4a", 0.1171, 0.1016, 0.7302], ["O", "4a", 0.1387, 0.3621, 0.2304], ["O", "4a", 0.1701, 0.2253, 0.4808], ["O", "4a", 0.1723, 0.4813, 0.9796], ["O", "4a", 0.3305, 0.0198, 0.5262], ["O", "4a", 0.3347, 0.2732, 0.02], ["O", "4a", 0.3663, 0.1369, 0.2704], ["O", "4a", 0.3856, 0.3991, 0.7755]], "relaxed_in": "r²SCAN", "starting_structure": "a guess, made by putting other elements into another crystal's structure, and relaxing or resizing it with learned potentials"}, "ground_state": {"method": "r²SCAN", "program": "dft", "energy_above_hull_meV_per_atom": 0, "magnetic_order": "none"}, "notes_on_the_results": {"notes": ["Electrons, whose edge lies at Γ: 1.96 mₑ at 2° from [101], 7.03 at 7° from [10−1] and 53 along b, with a harmonic mean of 4.48. Their density-of-states mass, with all bands and valleys, is 4.45 mₑ. At the edge's own wavevector, the next band lies 0.25 eV higher. Among the states within 0.1 eV of the edge, that vertical distance falls to about 0.06 eV."], "on_the_method": {"known_error": "We have no test on bands as narrow as its electrons' and holes', whose masses depend strongly on the functional, and whose real carriers often hop as small polarons."}}, "run_times": {"this_property": ["r²SCAN single point with band energies, 5 runs (28 atoms, 36 k-points): from 23 s (bands at 54 k-points) to 82 s (bands at 320 k-points) on 16 vCPUs (AMD EPYC), summing to 4.8 min.", "BoltzTraP2, band interpolation and Boltzmann transport (28 atoms, 11 bands, 568 irreducible k-points): 11 s on 4 vCPUs (AMD EPYC).", "Together these used 78 vCPU-minutes."]}}